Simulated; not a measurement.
{"material": "P3₁21 AlAsO₄(0001) on Cmc2₁ Si₂N₂O(010)", "family": "junctions of semiconductors and insulators", "design": {"substrate": "Si2N2O", "film": "AlAsO4", "fit": 1}, "method": "One abrupt interface between two stoichiometric slabs in vacuum, at 0 K, with the film strained to the substrate. Indices are on the axes of each space group's standard setting. Each crystal was relaxed beforehand in r²SCAN+rVV10 in VASP. The learned potential PET-MAD ranked its faces and endings, and with D3 chose the arrangement, and but for magnetic metals and some other magnets set the film's thinning and inner displacements and each slab's far face, which DFT holds as they are. r²SCAN+rVV10 in our DFT code (PAW, 480 eV, dipole correction) relaxed up to 6 Å on each side of the interface, and the same atoms of each slab alone, for up to three pairs of endings. The values are those of the pair with the highest work of separation less the cost of its two cuts, which is the potential's less what the bare slabs gain in DFT. Band edges are those of the unstrained bulk crystals in HSE06, plus any spin–orbit shift from r²SCAN in VASP, lined up by the atoms' potentials in each slab's middle, and followed to the interface along any field there.", "check_against_measurements": {"summary": "The valence offsets were compared with published measurements on 103 pairs, whatever face was measured, and the conduction offsets on 40, many of them derived from measured gaps. They were 0.91 and 0.93 eV off (root mean square). Half of the valence offsets were within 0.38 eV, but 19 missed by over 1 eV, and the worst by 3.9 eV. Sorted afterwards, those with a face that is said to be made neutral by a partly filled plane, or with a warning of a field, did no better than predicting no change, and those with a gap of over 6 eV were about 1.2 eV off. The work and the dipole are unchecked. About a fifth of the library was added after this comparison: most of its magnets, ordered alloys and semimetals, every crystal of over 24 atoms, and those with Pr, Nd or a noble gas.", "properties": {"valence offset": {"bar": "missed, with a mean error in a change of 0.92 eV, against a bar of 0.35 and 1.76 for predicting no change", "least_change_taken_as_resolved": "0.95 eV"}, "conduction offset": {"bar": "missed, with a mean error in a change of 0.70 eV, against a bar of 0.35 and 1.42 for predicting no change", "least_change_taken_as_resolved": "0.95 eV"}}}, "warnings": ["AlAsO₄'s bare levels, and so the dipole, are those of its partly filled plane, and may be far from a real surface's.", "Nothing tests whether the two crystals would react, or whether this interface could be grown. Other faces, endings or oxygen contents can give very different values."], "caution": "Some of these results are doubtful; see the notes after them.", "substrate": {"formula": "Si2N2O", "space_group": "Cmc2_1", "lattice_lengths_A": [8.874, 5.489, 4.849], "face": "(010)", "cells_in_the_ending": 1, "outer_planes_before_relaxing": "O, Si₂N₂ at 0.4 Å, Si₂N₂ at 1.9 Å, O at 2.3 Å", "hse06_gap_eV": 6.65, "r2scan_rvv10_gap_without_spin_orbit_coupling_eV": 5.54, "spin_orbit_coupling_included": false, "bare_ionisation_energy_eV": 7.41, "bare_electron_affinity_eV": 0.76}, "film": {"formula": "AlAsO4", "space_group": "P3_121", "lattice_lengths_A": [4.959, 4.959, 11.207], "face": "(0001)", "cells_in_the_ending": 4, "outer_planes_before_relaxing": "Al₂, O₄ at 0.6 Å, O₄ at 1.4 Å, As₄ at 1.9 Å", "note": "The lattice lengths are the unstrained crystal's, and the bare levels the strained film's.", "hse06_gap_eV": 6.23, "r2scan_rvv10_gap_without_spin_orbit_coupling_eV": 4.91, "spin_orbit_coupling_included": true, "bare_ionisation_energy_eV": 9.45, "bare_electron_affinity_eV": 3.22}, "fit": "4 cells of AlAsO₄(0001) on 2 of Si₂N₂O(010), with [2-1-10] along [001], in 86.1 Å² and 260 atoms; the film is strained by +3.3% and −2.2% in the plane and −0.1% along its normal", "values": {"valence_offset_eV": -1.9, "conduction_offset_eV": -2.32, "work_of_separation_J_per_m2": 2.68, "shortest_distance_across_A": 1.67, "interface_dipole_eV": 0.13, "alignment": "staggered (type II), with the lower conduction edge in AlAsO₄ and the higher valence edge in Si₂N₂O"}, "standard_errors": {}, "definitions": {"valence_offset_eV": "The film's valence edge less the substrate's.", "conduction_offset_eV": "The film's conduction edge less the substrate's.", "work_of_separation_J_per_m2": "The energy to part the interface into two relaxed slabs, with the film still strained.", "shortest_distance_across_A": "The shortest distance between an atom of the substrate and one of the film.", "interface_dipole_eV": "How far joining raises the film's levels against the substrate's, from where a common vacuum level puts them."}, "search": ["the learned potential PET-MAD, with D3's dispersion, relaxed 32 placings of 2 pairs of endings, and has a work of separation of 2.83 J/m² for this one", "Si₂N₂O ends, before relaxing and in one cell of its face, in O, Si₂N₂ at 0.4 Å, Si₂N₂ at 1.9 Å, O at 2.3 Å", "AlAsO₄(0001) is made neutral by a partly filled outer plane, and ends, before relaxing and in 4 cells of its face, in Al₂, O₄ at 0.6 Å, O₄ at 1.4 Å, As₄ at 1.9 Å", "AlAsO₄ is chiral, and the search may have laid it in either hand"], "other_endings": ["in the same DFT with Si₂N₂O ending in Si₂N₂, O at 0.5 Å, O at 0.9 Å, Si₂N₂ at 1.3 Å, which ranks 0.16 J/m² behind: valence offset −1.22 eV, conduction offset −1.64 eV, dipole +0.32 eV and work of separation 2.31 J/m² (its joined cell's furthest atom, of O, moved 1.53 Å; less sure, for a field in a slab, a rearranged joined cell and a rearranged bare slab)"], "bonding": "shortest distance across 1.67 Å (O–Si, the film's atom first); contacts within 1.17 times their covalent radii and 0.7 Å of both atoms' shortest: O–Si 4.6 per nm² at 1.67 Å, Al–O 2.3 per nm² at 1.90 Å, Al–N 4.6 per nm² at 1.93–1.96 Å", "structure": {"cell_A": [[-9.698, 0.0, 0.0], [-4.849, -8.874, 0.0], [0.0, 0.0, 51.2]], "symbols": "O Si Si N N N N Si Si O O Si Si N N N N Si Si O O Si Si N N N N Si Si O O Si Si N N N N Si Si O O Si Si N N N N Si Si O O Si Si N N N N Si Si O O Si Si N N N N Si Si O O Si Si N N N N Si Si O O Si Si N N N N Si Si O O Si Si N N N N Si Si O O Si Si N N N N Si Si O O Si Si N N N N Si Si O O Si Si N N N N Si Si O O Si Si N N N N Si Si O Al Al O O O O O O O O As As As As O O O O O O O O Al Al Al Al O O O O O O O O As As As As O O O O O O O O Al Al Al Al O O O O O O O O As As As As O O O O O O O O Al Al Al Al O O O O O O O O As As As As O O O O O O O O Al Al Al Al O O O O O O O O As As As As O O O O O O O O Al Al", "substrate_atoms": 140, "positions_from_the_learned_potential_A": [[-6.76, -8.87, 6.81], [-7.41, -1.34, 7.48], [-7.42, -7.53, 7.48], [-8.96, -1.72, 7.35], [-8.96, -7.15, 7.35], [-6.5, -6.92, 8.72], [-6.5, -1.95, 8.72], [-4.82, -7.33, 8.86], [-4.82, -1.54, 8.86], [-9.58, -8.87, 9.42], [-6.98, -4.44, 9.61], [-7.28, -5.98, 9.96], [-7.28, -2.89, 9.96], [-8.95, -6.34, 10.09], [-8.95, -2.53, 10.09], [-6.52, -2.51, 11.46], [-6.52, -6.36, 11.46], [-4.85, -2.87, 11.6], [-4.85, -6.0, 11.6], [-9.45, -4.44, 11.96], [-2.17, 0.0, 12.35], [-7.27, -1.57, 12.69], [-7.27, -7.31, 12.69], [-8.95, -1.93, 12.83], [-8.95, -6.94, 12.83], [-6.52, -6.94, 14.2], [-6.52, -1.93, 14.2], [-4.85, -7.31, 14.35], [-4.85, -1.57, 14.35], [-4.59, 0.0, 14.69], [-7.02, -4.44, 15.09], [-7.27, -6.0, 15.43], [-7.27, -2.87, 15.43], [-8.95, -6.37, 15.58], [-8.95, -2.51, 15.58], [-6.52, -2.51, 16.94], [-6.52, -6.37, 16.94], [-4.85, -2.87, 17.09], [-4.85, -6.0, 17.09], [-9.44, -4.44, 17.43], [-2.17, 0.0, 17.83], [-7.27, -1.57, 18.18], [-7.27, -7.31, 18.18], [-8.95, -1.93, 18.32], [-8.95, -6.94, 18.32], [-6.52, -6.94, 19.69], [-6.52, -1.93, 19.69], [-4.85, -7.31, 19.84], [-4.85, -1.57, 19.84], [-9.45, -0.0, 20.15], [-7.04, -4.45, 20.55], [-7.28, -6.01, 20.93], [-7.28, -2.88, 20.91], [-8.95, -6.39, 21.07], [-8.94, -2.5, 21.06], [-6.52, -2.52, 22.41], [-6.52, -6.35, 22.44], [-4.86, -2.88, 22.57], [-4.85, -6.0, 22.58], [-9.45, -4.44, 22.86], [-12.27, -8.85, 22.83], [-7.32, -1.45, 23.51], [-7.3, -7.39, 23.57], [-8.93, -2.02, 23.83], [-8.94, -6.86, 23.85], [-6.52, -7.49, 25.08], [-6.53, -1.31, 24.97], [-4.88, -7.32, 25.29], [-4.92, -1.54, 25.22], [-4.2, -0.01, 25.7], [-11.61, -8.87, 6.81], [-2.56, -1.34, 7.48], [-12.26, -7.53, 7.48], [-4.11, -1.72, 7.35], [-4.11, -7.15, 7.35], [-11.35, -6.92, 8.72], [-1.65, -1.95, 8.72], [-9.67, -7.33, 8.86], [-9.67, -1.54, 8.86], [-14.43, -8.87, 9.42], [-11.83, -4.44, 9.61], [-12.13, -5.98, 9.96], [-2.43, -2.89, 9.96], [-4.1, -6.34, 10.09], [-4.1, -2.53, 10.09], [-1.67, -2.51, 11.46], [-11.37, -6.36, 11.46], [-9.7, -2.87, 11.6], [-9.7, -6.0, 11.6], [-4.6, -4.44, 11.96], [-7.02, 0.0, 12.35], [-2.43, -1.57, 12.69], [-12.12, -7.31, 12.69], [-4.1, -1.93, 12.83], [-4.1, -6.94, 12.83], [-11.37, -6.94, 14.2], [-1.68, -1.93, 14.2], [-9.7, -7.31, 14.35], [-9.7, -1.57, 14.35], [-9.44, 0.0, 14.69], [-11.87, -4.44, 15.09], [-12.12, -6.0, 15.43], [-2.43, -2.87, 15.43], [-4.1, -6.37, 15.58], [-4.1, -2.51, 15.58], [-1.68, -2.51, 16.94], [-11.37, -6.37, 16.94], [-9.7, -2.87, 17.09], [-9.7, -6.0, 17.09], [-4.59, -4.44, 17.43], [-7.02, 0.0, 17.83], [-2.43, -1.57, 18.18], [-12.12, -7.31, 18.18], [-4.1, -1.93, 18.32], [-4.1, -6.94, 18.32], [-11.37, -6.94, 19.69], [-1.68, -1.93, 19.69], [-9.7, -7.31, 19.84], [-9.7, -1.57, 19.84], [-4.6, -0.0, 20.15], [-11.89, -4.44, 20.55], [-12.12, -6.01, 20.93], [-2.43, -2.88, 20.91], [-4.1, -6.39, 21.07], [-4.09, -2.5, 21.06], [-1.68, -2.52, 22.41], [-11.37, -6.34, 22.44], [-9.71, -2.88, 22.57], [-9.7, -6.0, 22.58], [-4.6, -4.44, 22.86], [-7.42, -8.84, 22.83], [-2.47, -1.45, 23.51], [-12.15, -7.39, 23.57], [-4.08, -2.02, 23.83], [-4.09, -6.86, 23.85], [-11.37, -7.49, 25.08], [-1.68, -1.31, 24.97], [-9.73, -7.32, 25.28], [-9.76, -1.54, 25.22], [-9.05, -0.01, 25.7], [-4.5, -1.41, 43.67], [-11.57, -5.74, 43.75], [-9.78, -2.38, 43.6], [-4.65, -3.07, 44.16], [-11.49, -7.44, 43.99], [-7.29, -7.13, 43.99], [-10.02, -5.11, 44.39], [-3.63, -5.52, 43.79], [-6.27, -1.15, 43.63], [-2.84, -1.02, 44.2], [-9.7, -3.93, 43.18], [-4.58, -4.33, 43.07], [-11.91, -8.71, 42.95], [-7.34, -8.53, 43.22], [-11.18, -4.65, 42.35], [-6.08, -4.84, 42.58], [-8.7, -0.02, 42.72], [-4.1, -0.11, 42.44], [-8.62, -4.27, 41.93], [-3.91, -3.68, 41.65], [-11.35, -8.35, 41.4], [-6.39, -8.7, 41.81], [-7.04, -4.25, 41.22], [-2.37, -4.07, 40.97], [-9.69, -8.51, 40.93], [-4.75, -8.62, 41.22], [-1.79, -2.54, 40.48], [-6.55, -2.67, 40.55], [-4.21, -7.07, 40.5], [-9.06, -6.97, 40.49], [-6.99, -5.38, 39.85], [-11.88, -5.32, 39.77], [-4.59, -0.9, 39.76], [-9.45, -0.93, 39.9], [-10.45, -2.13, 39.26], [-5.6, -2.13, 39.26], [-12.87, -6.57, 39.26], [-8.02, -6.57, 39.26], [-9.54, -3.45, 38.76], [-4.7, -3.45, 38.76], [-11.97, -7.89, 38.76], [-7.12, -7.89, 38.76], [-8.93, -6.05, 37.93], [-4.08, -6.05, 37.93], [-6.5, -1.62, 37.93], [-1.65, -1.62, 37.93], [-9.6, -4.54, 37.39], [-4.76, -4.54, 37.39], [-7.18, -0.1, 37.39], [-2.33, -0.1, 37.39], [-11.23, -4.83, 36.83], [-6.38, -4.83, 36.83], [-8.81, -0.39, 36.83], [-3.96, -0.39, 36.83], [-8.75, -3.84, 36.02], [-3.9, -3.84, 36.02], [-11.17, -8.28, 36.02], [-6.32, -8.28, 36.02], [-7.18, -4.16, 35.5], [-2.33, -4.16, 35.5], [-9.61, -8.6, 35.5], [-4.76, -8.6, 35.5], [-1.66, -2.71, 35.01], [-6.51, -2.71, 35.01], [-4.08, -7.15, 35.01], [-8.93, -7.15, 35.01], [-7.11, -5.22, 34.19], [-11.96, -5.22, 34.19], [-4.69, -0.78, 34.19], [-9.54, -0.78, 34.19], [-10.45, -2.16, 33.62], [-5.6, -2.16, 33.62], [-12.88, -6.59, 33.62], [-8.03, -6.59, 33.62], [-9.4, -3.43, 33.04], [-4.55, -3.43, 33.04], [-11.82, -7.87, 33.04], [-6.97, -7.87, 33.04], [-9.12, -6.08, 32.34], [-4.27, -6.08, 32.34], [-6.7, -1.64, 32.34], [-1.85, -1.64, 32.34], [-9.52, -4.55, 31.78], [-4.67, -4.55, 31.78], [-7.26, -0.14, 31.85], [-2.41, -0.14, 31.85], [-11.05, -4.83, 31.17], [-6.21, -4.83, 31.17], [-8.89, -0.21, 31.44], [-4.04, -0.21, 31.44], [-8.59, -3.92, 30.53], [-3.74, -3.92, 30.53], [-11.38, -8.52, 30.42], [-6.53, -8.52, 30.42], [-7.08, -4.28, 29.76], [-11.92, -4.28, 29.76], [-9.7, -8.53, 29.99], [-4.85, -8.53, 29.99], [-10.76, -3.19, 29.05], [-5.91, -3.19, 29.05], [-4.45, -6.95, 29.31], [-9.3, -6.95, 29.31], [-7.54, -5.16, 28.29], [-12.38, -5.16, 28.29], [-4.6, -0.82, 28.71], [-9.45, -0.82, 28.71], [-10.45, -1.95, 28.0], [-5.61, -1.95, 28.0], [-13.19, -6.58, 27.99], [-8.34, -6.58, 27.99], [-9.55, -2.45, 26.6], [-4.7, -2.45, 26.6], [-12.1, -7.77, 27.64], [-7.25, -7.77, 27.64], [-9.34, -6.39, 26.59], [-4.49, -6.39, 26.59], [-7.04, -1.32, 27.5], [-2.2, -1.32, 27.5], [-7.23, -0.03, 26.24], [-2.38, -0.03, 26.24]], "relaxed_positions_A": [[-6.76, -8.87, 6.81], [-7.41, -1.34, 7.48], [-7.42, -7.53, 7.48], [-8.96, -1.72, 7.35], [-8.96, -7.15, 7.35], [-6.5, -6.92, 8.72], [-6.5, -1.95, 8.72], [-4.82, -7.33, 8.86], [-4.82, -1.54, 8.86], [-9.58, -8.87, 9.42], [-6.98, -4.44, 9.61], [-7.28, -5.98, 9.96], [-7.28, -2.89, 9.96], [-8.95, -6.34, 10.09], [-8.95, -2.53, 10.09], [-6.52, -2.51, 11.46], [-6.52, -6.36, 11.46], [-4.85, -2.87, 11.6], [-4.85, -6.0, 11.6], [-9.45, -4.44, 11.96], [-2.17, 0.0, 12.35], [-7.27, -1.57, 12.69], [-7.27, -7.31, 12.69], [-8.95, -1.93, 12.83], [-8.95, -6.94, 12.83], [-6.52, -6.94, 14.2], [-6.52, -1.93, 14.2], [-4.85, -7.31, 14.35], [-4.85, -1.57, 14.35], [-4.59, 0.0, 14.69], [-7.02, -4.44, 15.09], [-7.27, -6.0, 15.43], [-7.27, -2.87, 15.43], [-8.95, -6.37, 15.58], [-8.95, -2.51, 15.58], [-6.52, -2.51, 16.94], [-6.52, -6.37, 16.94], [-4.85, -2.87, 17.09], [-4.85, -6.0, 17.09], [-9.44, -4.44, 17.43], [-2.17, 0.0, 17.83], [-7.27, -1.57, 18.18], [-7.27, -7.31, 18.18], [-8.95, -1.93, 18.32], [-8.95, -6.94, 18.32], [-6.52, -6.94, 19.69], [-6.52, -1.93, 19.69], [-4.85, -7.31, 19.84], [-4.85, -1.57, 19.84], [-9.45, -0.0, 20.17], [-7.03, -4.44, 20.56], [-7.27, -6.01, 20.92], [-7.28, -2.88, 20.91], [-8.95, -6.38, 21.08], [-8.95, -2.5, 21.07], [-6.53, -2.52, 22.42], [-6.53, -6.34, 22.45], [-4.86, -2.89, 22.56], [-4.86, -6.0, 22.58], [-9.44, -4.44, 22.89], [-12.26, -8.85, 22.85], [-7.32, -1.46, 23.52], [-7.31, -7.39, 23.58], [-8.94, -2.02, 23.83], [-8.94, -6.87, 23.86], [-6.54, -7.49, 25.09], [-6.54, -1.34, 25.0], [-4.89, -7.32, 25.28], [-4.92, -1.54, 25.22], [-4.21, -0.01, 25.72], [-11.61, -8.87, 6.81], [-2.56, -1.34, 7.48], [-12.26, -7.53, 7.48], [-4.11, -1.72, 7.35], [-4.11, -7.15, 7.35], [-11.35, -6.92, 8.72], [-1.65, -1.95, 8.72], [-9.67, -7.33, 8.86], [-9.67, -1.54, 8.86], [-14.43, -8.87, 9.42], [-11.83, -4.44, 9.61], [-12.13, -5.98, 9.96], [-2.43, -2.89, 9.96], [-4.1, -6.34, 10.09], [-4.1, -2.53, 10.09], [-1.67, -2.51, 11.46], [-11.37, -6.36, 11.46], [-9.7, -2.87, 11.6], [-9.7, -6.0, 11.6], [-4.6, -4.44, 11.96], [-7.02, 0.0, 12.35], [-2.43, -1.57, 12.69], [-12.12, -7.31, 12.69], [-4.1, -1.93, 12.83], [-4.1, -6.94, 12.83], [-11.37, -6.94, 14.2], [-1.68, -1.93, 14.2], [-9.7, -7.31, 14.35], [-9.7, -1.57, 14.35], [-9.44, 0.0, 14.69], [-11.87, -4.44, 15.09], [-12.12, -6.0, 15.43], [-2.43, -2.87, 15.43], [-4.1, -6.37, 15.58], [-4.1, -2.51, 15.58], [-1.68, -2.51, 16.94], [-11.37, -6.37, 16.94], [-9.7, -2.87, 17.09], [-9.7, -6.0, 17.09], [-4.59, -4.44, 17.43], [-7.02, 0.0, 17.83], [-2.43, -1.57, 18.18], [-12.12, -7.31, 18.18], [-4.1, -1.93, 18.32], [-4.1, -6.94, 18.32], [-11.37, -6.94, 19.69], [-1.68, -1.93, 19.69], [-9.7, -7.31, 19.84], [-9.7, -1.57, 19.84], [-4.6, -0.0, 20.17], [-11.88, -4.44, 20.56], [-12.12, -6.01, 20.92], [-2.43, -2.88, 20.91], [-4.1, -6.38, 21.08], [-4.1, -2.5, 21.07], [-1.68, -2.52, 22.42], [-11.38, -6.34, 22.45], [-9.71, -2.89, 22.56], [-9.7, -6.0, 22.58], [-4.59, -4.44, 22.89], [-7.42, -8.85, 22.85], [-2.47, -1.46, 23.52], [-12.16, -7.39, 23.58], [-4.09, -2.02, 23.83], [-4.1, -6.87, 23.86], [-11.39, -7.49, 25.09], [-1.7, -1.33, 25.0], [-9.74, -7.32, 25.28], [-9.77, -1.54, 25.22], [-9.06, -0.01, 25.72], [-4.49, -1.39, 43.66], [-11.57, -5.72, 43.75], [-9.78, -2.36, 43.59], [-4.65, -3.05, 44.16], [-11.49, -7.42, 43.98], [-7.29, -7.11, 43.99], [-10.02, -5.09, 44.39], [-3.63, -5.5, 43.79], [-6.27, -1.13, 43.63], [-2.84, -1.0, 44.2], [-9.7, -3.91, 43.17], [-4.58, -4.32, 43.07], [-11.91, -8.69, 42.95], [-7.34, -8.51, 43.22], [-11.18, -4.63, 42.35], [-6.08, -4.83, 42.58], [-8.7, 0.0, 42.72], [-4.1, -0.09, 42.44], [-8.62, -4.25, 41.92], [-3.91, -3.66, 41.65], [-11.35, -8.34, 41.4], [-6.39, -8.69, 41.81], [-7.04, -4.24, 41.22], [-2.37, -4.05, 40.96], [-9.69, -8.49, 40.92], [-4.75, -8.6, 41.22], [-1.79, -2.52, 40.48], [-6.55, -2.65, 40.55], [-4.21, -7.06, 40.5], [-9.06, -6.96, 40.49], [-6.99, -5.36, 39.85], [-11.88, -5.3, 39.77], [-4.59, -0.89, 39.76], [-9.45, -0.91, 39.9], [-10.44, -2.11, 39.25], [-5.6, -2.11, 39.25], [-12.87, -6.55, 39.25], [-8.02, -6.55, 39.25], [-9.54, -3.44, 38.75], [-4.69, -3.44, 38.75], [-11.97, -7.87, 38.75], [-7.12, -7.87, 38.75], [-8.92, -6.03, 37.93], [-4.08, -6.03, 37.93], [-6.5, -1.6, 37.93], [-1.65, -1.6, 37.93], [-9.6, -4.52, 37.39], [-4.75, -4.52, 37.39], [-7.18, -0.09, 37.39], [-2.33, -0.09, 37.39], [-11.23, -4.81, 36.83], [-6.38, -4.81, 36.83], [-8.81, -0.37, 36.83], [-3.96, -0.37, 36.83], [-8.75, -3.83, 36.02], [-3.9, -3.83, 36.02], [-11.17, -8.26, 36.02], [-6.32, -8.26, 36.02], [-7.18, -4.14, 35.5], [-2.33, -4.14, 35.5], [-9.61, -8.58, 35.5], [-4.76, -8.58, 35.5], [-1.66, -2.69, 35.01], [-6.5, -2.69, 35.01], [-4.08, -7.13, 35.01], [-8.93, -7.13, 35.01], [-7.11, -5.2, 34.19], [-11.96, -5.2, 34.19], [-4.69, -0.76, 34.19], [-9.53, -0.76, 34.19], [-10.45, -2.14, 33.62], [-5.6, -2.14, 33.62], [-12.88, -6.57, 33.62], [-8.03, -6.57, 33.62], [-9.4, -3.41, 33.04], [-4.55, -3.41, 33.04], [-11.82, -7.85, 33.04], [-6.97, -7.85, 33.04], [-9.12, -6.06, 32.34], [-4.27, -6.06, 32.34], [-6.7, -1.62, 32.34], [-1.85, -1.62, 32.34], [-9.51, -4.53, 31.77], [-4.66, -4.53, 31.77], [-7.25, -0.12, 31.85], [-2.4, -0.12, 31.85], [-11.06, -4.81, 31.18], [-6.21, -4.81, 31.18], [-8.88, -0.19, 31.44], [-4.03, -0.19, 31.44], [-8.57, -3.9, 30.54], [-3.72, -3.9, 30.54], [-11.37, -8.49, 30.43], [-6.52, -8.49, 30.43], [-7.07, -4.27, 29.75], [-11.92, -4.27, 29.75], [-9.68, -8.52, 29.98], [-4.83, -8.52, 29.98], [-10.74, -3.2, 29.05], [-5.89, -3.2, 29.05], [-4.43, -6.94, 29.32], [-9.28, -6.94, 29.32], [-7.54, -5.15, 28.3], [-12.39, -5.15, 28.3], [-4.59, -0.84, 28.74], [-9.44, -0.84, 28.74], [-10.44, -1.96, 28.0], [-5.59, -1.96, 28.0], [-13.18, -6.57, 27.97], [-8.33, -6.57, 27.98], [-9.53, -2.44, 26.61], [-4.68, -2.44, 26.61], [-12.09, -7.77, 27.66], [-7.24, -7.77, 27.66], [-9.35, -6.39, 26.6], [-4.5, -6.39, 26.6], [-7.03, -1.3, 27.54], [-2.18, -1.3, 27.54], [-7.24, -0.04, 26.24], [-2.39, -0.04, 26.24]], "largest_force_eV_per_A": 0.067}, "notes_on_the_results": {"warnings": ["The slab of AlAsO₄ carries a field, by which its levels are put 0.18 eV lower at the interface than in its middle. The values are less sure for that.", "The joined cell has rearranged, moving an atom of O in AlAsO₄ by 1.4 Å, and another search could end elsewhere.", "Alone, the slab of AlAsO₄ has rearranged, moving an atom of O by 2.3 Å. Its bare levels are that slab's, and the work is measured against it."]}, "run_times": ["structure search with the learned potential PET-MAD and D3 (260 atoms): 1,298 s on 16 vCPUs (AMD EPYC).", "r²SCAN+rVV10 potentials and edges of a bulk crystal in our DFT code, 2 runs (10 to 18 atoms): 12 to 13 s each on 16 vCPUs (AMD EPYC, Intel Xeon).", "HSE06 band edges of a bulk crystal in our DFT code, 2 runs (10 to 18 atoms): 7 to 14 s each on 16 vCPUs (AMD EPYC).", "r²SCAN+rVV10 relaxation of a slab in our DFT code, 5 runs (120 to 260 atoms): 58 to 1,216 s each on 16 vCPUs (AMD EPYC, Intel Xeon).", "r²SCAN+rVV10 single point of a slab in our DFT code, 2 runs (260 atoms): 223 to 233 s each on 60 vCPUs (AMD EPYC).", "r²SCAN+rVV10 single point of a slab in our DFT code, 3 runs (120 to 140 atoms): 89 to 185 s each on 16 vCPUs (AMD EPYC, Intel Xeon)."]}